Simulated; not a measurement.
{"formula": "TlCm3O6", "space_group": "Cmc2_1", "property": "Bader charges", "method": {"name": "r²SCAN, with Bader's analysis of the density", "program": "our DFT code", "known_error": "In our tests on over 100 crystals, our DFT code's and VASP's mean charges of an element differed by 0.01 e in the median, and by about 0.3 e at most, in perchlorates, where our DFT code's match a calculation with all the electrons."}, "notes": ["Sites are numbered by element in the order of the structure's list, and are given only where an element's atoms differ by 0.05 e or more.", "A Bader charge is not an oxidation state: in a salt it's usually smaller, and in an alloy it also counts how the atoms share the space.", "Our own script averages the atoms' charges, and gives any maximum of the density on a bond between two like atoms of a non-metal or metalloid to those atoms.", "The values leave out spin–orbit coupling.", "The remaining notes are on the crystal's structure and ground state.", "Nearly all the compounds of Cm from which the hull is built are copies of like elements' compounds, so a missing competing phase is likelier than usual.", "The ground state's band edges weren't searched for again with spin–orbit coupling, so its gap with that may be too wide. The ground state's two gaps alone don't show whether spin–orbit coupling has inverted the bands.", "With spin–orbit coupling a gap in r²SCAN is usually too narrow, unless the bands are inverted, so it needn't be nearer the real one than the gap without.", "r²SCAN can choose the wrong magnetic order, or give one to a crystal that really has none."], "values": {"mean_charges_e": {"Tl": 1.39, "Cm": 2.1, "O": -1.28}, "charges_of_unlike_sites_e": {"O1": -1.25, "O2": -1.19, "O3": -1.36, "O4": -1.27}, "mean_basin_volumes_Å3": {"Tl": 19.0, "Cm": 17.3, "O": 13.8}}, "structure": {"cell": {"a": 9.222, "b": 11.542, "c": 5.774}, "sites": [["Tl", "4a", 0, 0.1808, 0], ["Cm", "4a", 0, 0.3994, 0.4346], ["Cm", "8b", 0.1963, 0.1059, 0.4916], ["O", "4a", 0, 0.0226, 0.2058], ["O", "4a", 0, 0.2213, 0.6464], ["O", "8b", 0.16, 0.4818, 0.713], ["O", "8b", 0.1656, 0.2664, 0.2146]], "relaxed_in": "r²SCAN", "starting_structure": "a guess, made by putting other elements into another crystal's structure, with its cell estimated from like compounds, by learned potentials and a fit to DFT's volumes"}, "ground_state": {"method": "r²SCAN", "program": "our DFT code", "energy_above_hull_meV_per_atom": 7, "magnetic_order": "antiferromagnetic"}, "notes_on_the_results": {"notes": ["The remaining notes are on the crystal's structure and ground state.", "At its size, the gap in r²SCAN is typically 20 to 40% too narrow, by our tests, and can be under half the real one."]}, "run_times": {"this_property": ["Our DFT code, r²SCAN single point with Bader charges (40 atoms, 64 k-points, spin-polarised): 92 s on 16 vCPUs (Intel Xeon)."]}}